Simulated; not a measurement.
{"material": "I4/mmm HfH₂(101) on Pnma LaInO₃(110)", "family": "metals on semiconductors and insulators", "design": {"substrate": "LaInO3", "film": "HfH2", "fit": 1}, "method": "One abrupt interface between two stoichiometric slabs in vacuum, at 0 K, with the film strained to the substrate. Each crystal was relaxed beforehand in r²SCAN+rVV10 in VASP. The learned potential PET-MAD ranked its faces and endings, and with D3 chose the arrangement, and but for a ferromagnet set the film's thinning and inner displacements and each slab's far face, which DFT holds as they are. r²SCAN+rVV10 in our DFT code (PAW, 480 eV, dipole correction) relaxed up to 6 Å on each side of the interface, and the same atoms of each slab alone, for up to three pairs of endings. The values are those of the pair with the highest work of separation less what its two cuts cost in the potential. Band edges are those of the unstrained bulk crystals in HSE06, plus any spin–orbit shift from r²SCAN in VASP, lined up by the atoms' potentials in each slab's middle, and followed to the interface along any field there.", "check_against_measurements": {"summary": "The barriers were compared with published measurements on 249 pairs, whatever face was measured and with a pair's two barriers related by its measured gap, and were 0.45 eV off for electrons and 0.53 for holes (root mean square), with the largest misses on wide gaps. Their differences between two substrates under one metal beat predicting none, though for electrons only narrowly without the gaps of over 5 eV, but those between two metals on one substrate didn't: they were 0.44 eV off against 0.38, though 70% of those measured at 0.2 eV or more had the right sign. The works were compared with those of 62 pairs, mostly from liquid drops on ceramics or glass and then raised by 28% (the median by which the solid metals' calculated surface energies exceed their liquids' measured surface tensions), and were 0.76 J/m² too high on average, most of all on nitrides, SiC and diamond, and their differences were worse than predicting none (1.04 against 0.54 J/m²). The dipole is unchecked. Where two metals' barriers were calculated to differ by 0.65 eV or more, the measured difference was typically a third of that, so a ranking of metals is the calculation's, and may not hold in real contacts. The 25 electron barriers that were calculated at 0.6 eV or less, with 1.5 eV or more for holes, were 0.5 eV too low on average. About a fifth of the library was added after this comparison: most of its magnets, ordered alloys and semimetals, every crystal of over 24 atoms, and those with Pr, Nd or a noble gas. Eleven electron barriers with those metals, seven of them Cr's, were then 0.77 eV off, or 0.43 without Cr on BN, which was 2.2 eV too low. Three more were stopped unfinished.", "properties": {"electron barrier": {"bar": "missed, with an error in a change of substrate of 0.63 eV, against a bar of 0.40 and 1.31 for predicting no change", "least_change_taken_as_resolved": "0.65 eV"}, "hole barrier": {"bar": "missed, with an error in a change of substrate of 0.80 eV, against a bar of 0.40 and 1.71 for predicting no change", "least_change_taken_as_resolved": "0.8 eV"}}, "failed": {"a barrier's change between two metals on one substrate": "an error of 0.44 eV, against a bar of 0.40 and 0.38 for predicting no change", "work of separation": "an error in a change of 1.04 J/m², against a bar of 0.45 and 0.54 for predicting no change"}}, "warnings": ["Nothing tests whether the two crystals would react, or whether this interface could be grown. Other faces, endings or oxygen contents can give very different values."], "caution": "Some of these results are doubtful; see the notes after them.", "substrate": {"formula": "LaInO3", "space_group": "Pnma", "lattice_lengths_A": [5.941, 8.227, 5.723], "face": "(110)", "cells_in_the_ending": 1, "outer_planes_before_relaxing": "La, O₂ at 0.4 Å, O at 0.8 Å, In₂ at 1.5 Å", "hse06_gap_eV": 4.35, "spin_orbit_coupling_included": true, "bare_ionisation_energy_eV": 5.93, "bare_electron_affinity_eV": 1.58}, "film": {"formula": "HfH2", "space_group": "I4/mmm", "lattice_lengths_A": [3.45, 3.45, 4.309], "face": "(101)", "cells_in_the_ending": 1, "outer_planes_before_relaxing": "H, Hf at 0.7 Å, H at 1.3 Å, H at 2.7 Å", "bare_work_function_eV": 3.75}, "fit": "6 cells of HfH₂(101) on 1 of LaInO₃(110), with [10-1] along [001], in 58.1 Å² and 152 atoms; the film is strained by +3.7% and −2.0% in the plane and −0.8% along its normal", "values": {"electron_barrier_eV": 1.03, "hole_barrier_eV": 3.32, "work_of_separation_J_per_m2": 2.12, "shortest_distance_across_A": 1.93, "interface_dipole_eV": 1.14}, "standard_errors": {}, "definitions": {"electron_barrier_eV": "The substrate's conduction edge less the Fermi level.", "hole_barrier_eV": "The Fermi level less the substrate's valence edge.", "work_of_separation_J_per_m2": "The energy to part the interface into two relaxed slabs, with the film still strained.", "shortest_distance_across_A": "The shortest distance between an atom of the substrate and one of the film.", "interface_dipole_eV": "How far joining raises the film's levels against the substrate's, from where a common vacuum level puts them."}, "search": ["the learned potential PET-MAD, with D3's dispersion, relaxed 32 placings of 2 pairs of endings, and has a work of separation of 2.22 J/m² for this one", "LaInO₃ ends, before relaxing and in one cell of its face, in La, O₂ at 0.4 Å, O at 0.8 Å, In₂ at 1.5 Å", "HfH₂ ends, before relaxing and in one cell of its face, in H, Hf at 0.7 Å, H at 1.3 Å, H at 2.7 Å"], "other_endings": ["in the same DFT with LaInO₃ ending in O₂, LaO at 0.6 Å, In₂ at 1.4 Å, LaO at 2.2 Å, which ranks 0.43 J/m² behind: electron barrier 1.74 eV, hole barrier 2.61 eV, dipole −0.57 eV and work of separation 1.71 J/m²"], "bonding": "shortest distance across 1.93 Å (Hf–O, the film's atom first); contacts within 1.17 times their covalent radii and 0.7 Å of both atoms' shortest: Hf–O 8.6 per nm² at 1.93–2.24 Å, H–La 1.7 per nm² at 2.50 Å, Hf–In 1.7 per nm² at 3.11 Å", "structure": {"cell_A": [[5.723, 0.0, 0.0], [0.0, 10.147, 0.0], [0.0, 0.0, 43.2]], "symbols": "La O O O In In O La O O O O La O In In O La O O O O La O In In O La O O O O La O In In O La O O O O La O In In O La O O O O La O In In O La O O O O La O In In O La O O O O La O In In O O O La H Hf H H Hf H H Hf H H Hf H H Hf H H Hf H H Hf H H Hf H H Hf H H Hf H H Hf H H Hf H H Hf H H Hf H H Hf H H Hf H H Hf H H Hf H H Hf H H Hf H H Hf H H Hf H H Hf H H Hf H", "substrate_atoms": 80, "positions_from_the_learned_potential_A": [[5.61, 0.5, 6.51], [0.74, 8.51, 6.68], [3.37, 0.25, 6.78], [4.89, 2.65, 7.11], [2.99, 2.07, 7.84], [0.01, 7.11, 7.88], [1.12, 0.95, 8.42], [2.65, 9.03, 8.64], [2.22, 3.76, 8.72], [4.75, 5.68, 8.93], [1.71, 6.88, 9.09], [4.95, 8.64, 9.17], [5.67, 3.45, 9.16], [3.94, 1.29, 9.57], [5.69, 0.26, 10.21], [2.88, 5.36, 10.01], [1.72, 9.36, 10.81], [0.08, 7.17, 11.12], [0.63, 2.09, 11.14], [4.0, 3.94, 11.25], [1.17, 5.04, 11.37], [3.5, 6.85, 11.54], [2.93, 1.81, 11.63], [4.6, 9.77, 11.92], [2.86, 8.69, 12.53], [0.0, 3.62, 12.53], [1.12, 7.6, 13.2], [2.77, 5.47, 13.48], [2.21, 0.37, 13.52], [4.6, 2.17, 13.69], [1.74, 3.33, 13.78], [5.07, 5.13, 13.95], [5.63, 0.03, 13.99], [3.98, 8.05, 14.27], [0.0, 6.96, 14.94], [2.86, 1.88, 14.94], [1.74, 5.86, 15.6], [0.09, 3.74, 15.89], [0.65, 8.78, 15.92], [3.98, 0.43, 16.1], [1.12, 1.59, 16.19], [3.52, 3.39, 16.36], [2.95, 8.44, 16.4], [4.6, 6.31, 16.68], [2.86, 5.22, 17.35], [0.0, 0.14, 17.35], [1.12, 4.12, 18.01], [2.77, 2.0, 18.29], [2.21, 7.04, 18.33], [4.6, 8.84, 18.51], [1.74, 10.0, 18.59], [5.07, 1.65, 18.77], [5.63, 6.7, 18.81], [3.98, 4.57, 19.09], [0.0, 3.48, 19.76], [2.86, 8.55, 19.76], [1.62, 2.29, 20.51], [0.09, 0.21, 20.79], [0.66, 5.26, 20.81], [4.05, 7.16, 20.94], [1.14, 8.29, 21.0], [3.51, 10.07, 21.11], [3.01, 5.05, 21.27], [4.54, 2.93, 21.42], [2.93, 1.75, 22.03], [0.07, 6.81, 22.26], [1.45, 0.68, 23.23], [2.88, 8.61, 23.07], [2.4, 3.41, 23.45], [4.61, 5.32, 23.25], [1.99, 6.44, 23.12], [5.18, 8.46, 23.43], [5.71, 3.29, 23.44], [4.36, 1.14, 23.54], [0.01, 9.92, 24.83], [2.98, 5.32, 24.69], [2.37, 9.14, 25.42], [1.62, 3.36, 26.53], [4.68, 3.2, 25.54], [2.88, 1.61, 25.15], [4.88, 5.2, 36.69], [2.96, 5.2, 35.91], [1.01, 5.2, 35.25], [2.7, 5.2, 33.91], [0.75, 5.2, 33.18], [4.53, 5.2, 32.54], [0.56, 5.25, 31.15], [4.35, 5.2, 30.47], [2.44, 5.23, 29.76], [4.32, 5.22, 28.38], [5.34, 3.52, 27.37], [0.41, 5.45, 26.89], [2.02, 6.89, 36.69], [0.1, 6.89, 35.91], [3.87, 6.89, 35.25], [5.57, 6.89, 33.91], [3.61, 6.89, 33.18], [1.66, 6.89, 32.54], [3.43, 6.9, 31.15], [1.52, 6.91, 30.46], [5.3, 6.91, 29.81], [1.49, 6.96, 28.35], [2.33, 5.22, 27.58], [3.4, 6.9, 26.99], [4.88, 8.58, 36.69], [2.96, 8.58, 35.91], [1.01, 8.58, 35.25], [2.7, 8.59, 33.91], [0.75, 8.58, 33.18], [4.53, 8.58, 32.54], [0.57, 8.56, 31.15], [4.33, 8.59, 30.5], [2.43, 8.59, 29.76], [4.2, 8.6, 28.42], [5.23, 6.92, 27.83], [0.35, 8.59, 27.09], [2.02, 0.13, 36.69], [0.1, 0.12, 35.91], [3.87, 0.12, 35.25], [5.57, 0.13, 33.91], [3.61, 0.13, 33.18], [1.66, 0.13, 32.54], [3.46, 0.14, 31.17], [1.52, 0.08, 30.53], [5.3, 0.14, 29.89], [1.46, 0.09, 28.47], [2.4, 8.69, 27.33], [3.33, 0.41, 27.25], [4.88, 1.82, 36.69], [2.96, 1.81, 35.91], [1.01, 1.82, 35.25], [2.7, 1.82, 33.91], [0.75, 1.82, 33.18], [4.53, 1.82, 32.54], [0.62, 1.82, 31.18], [4.42, 1.85, 30.54], [2.47, 1.83, 30.03], [4.35, 1.88, 28.5], [5.22, 0.14, 27.86], [0.49, 1.62, 27.23], [2.02, 3.51, 36.69], [0.1, 3.5, 35.91], [3.87, 3.51, 35.25], [5.57, 3.51, 33.91], [3.61, 3.51, 33.18], [1.66, 3.51, 32.54], [3.45, 3.53, 31.17], [1.47, 3.57, 30.55], [5.28, 3.54, 29.79], [1.34, 3.67, 28.65], [2.3, 1.98, 28.12], [3.41, 3.6, 27.88]], "relaxed_positions_A": [[5.61, 0.5, 6.51], [0.74, 8.51, 6.68], [3.37, 0.25, 6.78], [4.89, 2.65, 7.11], [2.99, 2.07, 7.84], [0.01, 7.11, 7.88], [1.12, 0.95, 8.42], [2.65, 9.03, 8.64], [2.22, 3.76, 8.72], [4.75, 5.68, 8.93], [1.71, 6.88, 9.09], [4.95, 8.64, 9.17], [5.67, 3.45, 9.16], [3.94, 1.29, 9.57], [5.69, 0.26, 10.21], [2.88, 5.36, 10.01], [1.72, 9.36, 10.81], [0.08, 7.17, 11.12], [0.63, 2.09, 11.14], [4.0, 3.94, 11.25], [1.17, 5.04, 11.37], [3.5, 6.85, 11.54], [2.93, 1.81, 11.63], [4.6, 9.77, 11.92], [2.86, 8.69, 12.53], [0.0, 3.62, 12.53], [1.12, 7.6, 13.2], [2.77, 5.47, 13.48], [2.21, 0.37, 13.52], [4.6, 2.17, 13.69], [1.74, 3.33, 13.78], [5.07, 5.13, 13.95], [5.63, 0.03, 13.99], [3.98, 8.05, 14.27], [0.0, 6.96, 14.94], [2.86, 1.88, 14.94], [1.74, 5.86, 15.6], [0.09, 3.74, 15.89], [0.65, 8.78, 15.92], [3.98, 0.43, 16.1], [1.12, 1.59, 16.19], [3.52, 3.39, 16.36], [2.95, 8.44, 16.4], [4.6, 6.31, 16.68], [2.86, 5.22, 17.35], [0.0, 0.14, 17.35], [1.12, 4.12, 18.01], [2.77, 2.0, 18.29], [2.21, 7.04, 18.33], [4.6, 8.84, 18.51], [1.74, 10.0, 18.59], [5.07, 1.65, 18.77], [5.63, 6.7, 18.81], [3.98, 4.57, 19.09], [0.0, 3.48, 19.76], [2.86, 8.55, 19.76], [1.61, 2.3, 20.49], [0.08, 0.2, 20.8], [0.65, 5.26, 20.81], [4.06, 7.16, 20.92], [1.14, 8.29, 21.0], [3.49, 10.08, 21.1], [3.0, 5.06, 21.27], [4.53, 2.94, 21.41], [2.91, 1.75, 22.02], [0.07, 6.81, 22.28], [1.42, 0.68, 23.22], [2.86, 8.64, 23.06], [2.38, 3.44, 23.42], [4.6, 5.33, 23.26], [1.99, 6.46, 23.12], [5.16, 8.48, 23.41], [5.7, 3.29, 23.41], [4.34, 1.13, 23.52], [-0.07, 9.93, 24.84], [2.98, 5.34, 24.7], [2.41, 9.13, 25.42], [1.57, 3.36, 26.54], [4.7, 3.19, 25.53], [2.83, 1.63, 25.13], [5.03, 5.19, 36.77], [3.11, 5.19, 35.98], [1.16, 5.19, 35.33], [2.86, 5.19, 33.98], [0.9, 5.19, 33.26], [4.68, 5.19, 32.61], [0.62, 5.24, 31.2], [4.37, 5.2, 30.53], [2.47, 5.21, 29.79], [4.33, 5.18, 28.42], [5.32, 3.53, 27.33], [0.4, 5.47, 26.89], [2.17, 6.88, 36.77], [0.25, 6.88, 35.98], [4.02, 6.88, 35.33], [5.72, 6.89, 33.98], [3.77, 6.88, 33.26], [1.82, 6.88, 32.61], [3.49, 6.88, 31.21], [1.56, 6.89, 30.5], [5.34, 6.88, 29.87], [1.49, 6.93, 28.39], [2.33, 5.18, 27.56], [3.35, 6.91, 27.13], [5.03, 8.57, 36.77], [3.11, 8.57, 35.98], [1.16, 8.57, 35.33], [2.86, 8.58, 33.98], [0.9, 8.57, 33.26], [4.68, 8.57, 32.61], [0.63, 8.54, 31.21], [4.38, 8.57, 30.55], [2.47, 8.58, 29.85], [4.21, 8.59, 28.46], [5.22, 6.9, 27.92], [0.37, 8.57, 27.19], [2.17, 0.12, 36.77], [0.25, 0.11, 35.98], [4.02, 0.12, 35.33], [5.72, 0.12, 33.98], [3.77, 0.12, 33.26], [1.82, 0.12, 32.61], [3.53, 0.13, 31.24], [1.57, 0.09, 30.61], [5.35, 0.11, 29.93], [1.46, 0.1, 28.53], [2.4, 8.71, 27.31], [3.31, 0.44, 27.27], [5.03, 1.81, 36.77], [3.11, 1.81, 35.98], [1.16, 1.81, 35.33], [2.86, 1.81, 33.98], [0.9, 1.81, 33.26], [4.68, 1.81, 32.61], [0.68, 1.82, 31.26], [4.46, 1.85, 30.6], [2.51, 1.81, 30.11], [4.32, 1.88, 28.58], [5.21, 0.12, 27.9], [0.45, 1.68, 27.4], [2.17, 3.5, 36.77], [0.25, 3.5, 35.98], [4.02, 3.5, 35.33], [5.72, 3.5, 33.98], [3.77, 3.5, 33.26], [1.82, 3.5, 32.61], [3.51, 3.52, 31.23], [1.53, 3.56, 30.6], [5.32, 3.53, 29.88], [1.33, 3.7, 28.7], [2.28, 2.0, 28.17], [3.41, 3.54, 27.71]], "largest_force_eV_per_A": 0.064}, "notes_on_the_results": {"known_limit": "An outer plane is only partly filled on LaInO₃(110) (which keeps O₂ of a plane of LaO₄). Such a face's bare levels may be far from a real surface's, and so may the line-up where the crystals hardly bond. The crystals have begun to react or mix, which the values include, where atoms have lost at least half of their shortest bonds to their own crystal and are bonded to the other: 1 O of LaInO₃ (from La to Hf). Against measurements of liquid metals on crystals with a gap, this method's works of separation did worse than predicting no change. They are those of ideal, clean faces, and can be many times the measured ones, above all on diamond, SiC and nitrides. Where a line on other endings gives only their values, their warnings weren't printed. Such an ending may have a field, charge in its bands, next to no gap or rearranged atoms, as about half of those in a test of junctions did.", "warnings": ["The interface has rearranged, moving an atom of O in LaInO₃ by 2.0 Å. The work includes that, and another search could end elsewhere."]}, "run_times": ["structure search with the learned potential PET-MAD and D3 (152 atoms): 287 s on 16 vCPUs (AMD EPYC).", "r²SCAN+rVV10 potentials and edges of a bulk crystal in our DFT code (20 atoms): 13 s on 16 vCPUs (AMD EPYC).", "HSE06 band edges of a bulk crystal in our DFT code (20 atoms): 16 s on 60 vCPUs (AMD EPYC).", "r²SCAN+rVV10 relaxation of a slab in our DFT code, 5 runs (72 to 152 atoms): 67 to 735 s each on 16 vCPUs (AMD EPYC).", "r²SCAN+rVV10 single point of a slab in our DFT code, 5 runs (72 to 152 atoms): 52 to 306 s each on 16 vCPUs (AMD EPYC)."]}